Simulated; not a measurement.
{"material": "A monolayer of SnSe, of SnS's type, with added electrons or holes", "series": ["A monolayer of SnSe, of SnS's type: the density of added electrons changes"], "method": "Plane-wave PAW DFT in VASP, for free-standing layers, in r²SCAN+rVV10 at 500 eV and 20×20 k-points. Each method's structures were relaxed with no field or carriers, and their atoms are held, so only the electrons respond. Electrons are added, or for a negative density taken away, with Fermi–Dirac fillings at 300 K and a truncated Coulomb interaction. So their field is the same on both sides, as between two distant, equal gates. A point is null where that field would pull the electrons out into the vacuum. Energies are the electrons' free energies. There is no magnetism, and spin–orbit coupling only where it's named, though it can decide which valleys the carriers fill. VASP's BRMIX warning comes at the first mixing, since the runs start from neutral atoms. At −3, −1, +1 and +3×10¹³ electrons/cm² the carriers can fill light pockets, so the values are from 38×38 k-points. The band edge there is interpolated between those points. Each layer's type of structure is assumed, and it may never have been made in that form. The FFT grids are set by hand, so that compared runs share them, and VASP warns wherever one is under its accurate size.", "definitions": "The layer has two puckered planes, in a rectangular cell of 4 atoms. Its polar shift is the metals' along x (armchair), against the chalcogens that they face across the layer. The top of the reversal is the highest point of the path by which every cell reverses at once, with the lattice held and with no field or carriers. The opposite polarity is the polar form's mirror image, with the same values. Each list runs over the stated points.", "known_errors": ["The response to carriers wasn't checked against measurements in these layers.", "With the atoms held, the lattice's own response is missing."], "doubts": ["Some of these results are doubtful; see the notes after them."], "added_electrons_1e13_per_cm2": [-10, -3, -1, 0, 1, 3], "polar form": {"Fermi_level_over_the_carriers'_band_edge_meV": {"r²SCAN+rVV10": [-303.0, -152.0, -53.0, null, 59.0, 120.0]}}, "energies_meV_per_cell": {"the top of the reversal over the polar form": {"r²SCAN+rVV10": [51.39, 59.22, 63.72, 66.5, 60.36, 49.51]}}, "r²SCAN+rVV10_structure_of_the_polar_form": {"cell_A": [[4.4813, 0.0, 0.0], [0.0, 4.1758, 0.0], [0.0, 0.0, 17.0]], "fractional_positions": {"Sn": "0.0860 0.0000 0.5859; 0.5860 0.5000 0.4141", "Se": "0.5048 0.5000 0.5711; 0.0048 0.0000 0.4289"}}, "notes_on_the_results": {"doubts": ["No result for PBEsol: The layer has no stable polar form with a known path of reversal.", "No result for PBEsol with spin–orbit coupling: The layer has no stable polar form with a known path of reversal.", "No result for LDA: The layer has no stable polar form with a known path of reversal."]}, "run_times": ["r²SCAN+rVV10 relaxation in VASP, 7 runs (4 atoms): 262 to 1,538 s each on 16 vCPUs (AMD EPYC, Intel Xeon).", "r²SCAN+rVV10 elastic band in VASP, 2 runs (4 atoms): 727 to 1,975 s each on 32 vCPUs (AMD EPYC).", "r²SCAN+rVV10 single point with carriers in VASP, 20 runs (4 atoms): 119 to 1,454 s each on 32 vCPUs (AMD EPYC, Intel Xeon).", "PBEsol relaxation in VASP, 2 runs (4 atoms): 48 to 405 s each on 8 vCPUs (AMD EPYC).", "LDA relaxation in VASP, 2 runs (4 atoms): 44 to 370 s each on 8 vCPUs (AMD EPYC)."]}